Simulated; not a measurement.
{"material": "Cmcm InVO₄(001) on Fm-3m AgBr(110)", "family": "junctions of semiconductors and insulators", "design": {"substrate": "AgBr", "film": "InVO4", "fit": 1}, "method": "One abrupt interface between two stoichiometric slabs in vacuum, at 0 K, with the film strained to the substrate. Indices are on the axes of each space group's standard setting. Each crystal was relaxed beforehand in r²SCAN+rVV10 in VASP. The learned potential PET-MAD ranked its faces and endings, and with D3 chose the arrangement, and but for magnetic metals and some other magnets set the film's thinning and inner displacements and each slab's far face, which DFT holds as they are. r²SCAN+rVV10 in our DFT code (PAW, 480 eV, dipole correction) relaxed up to 6 Å on each side of the interface, and the same atoms of each slab alone, for up to three pairs of endings. The values are those of the pair with the highest work of separation less the cost of its two cuts, which is the potential's less what the bare slabs gain in DFT. Band edges are those of the unstrained bulk crystals in HSE06, plus any spin–orbit shift from r²SCAN in VASP, lined up by the atoms' potentials in each slab's middle, and followed to the interface along any field there.", "check_against_measurements": {"summary": "The valence offsets were compared with published measurements on 103 pairs, whatever face was measured, and the conduction offsets on 40, many of them derived from measured gaps. They were 0.91 and 0.93 eV off (root mean square). Half of the valence offsets were within 0.38 eV, but 19 missed by over 1 eV, and the worst by 3.9 eV. Sorted afterwards, those with a face that is said to be made neutral by a partly filled plane, or with a warning of a field, did no better than predicting no change, and those with a gap of over 6 eV were about 1.2 eV off. The work and the dipole are unchecked. About a fifth of the library was added after this comparison: most of its magnets, ordered alloys and semimetals, every crystal of over 24 atoms, and those with Pr, Nd or a noble gas.", "properties": {"valence offset": {"bar": "missed, with a mean error in a change of 0.92 eV, against a bar of 0.35 and 1.76 for predicting no change", "least_change_taken_as_resolved": "0.95 eV"}, "conduction offset": {"bar": "missed, with a mean error in a change of 0.70 eV, against a bar of 0.35 and 1.42 for predicting no change", "least_change_taken_as_resolved": "0.95 eV"}}}, "known_limit": "Our DFT code often warns that a k-mesh, which is shifted off Γ, lacks the crystal's symmetry. For 107 bulk crystals with that warning, the HSE06 gaps were within 0.1 eV of VASP's. Its effect on the slabs is untested.", "warnings": ["Nothing tests how far the two crystals would react in time, or whether this interface could be grown. Other faces, endings or oxygen contents can give very different values."], "caution": "Some of these results are doubtful; see the notes after them.", "substrate": {"formula": "AgBr", "space_group": "Fm-3m", "lattice_lengths_A": [5.74, 5.74, 5.74], "face": "(110)", "cells_in_the_ending": 1, "outer_planes_before_relaxing": "AgBr, AgBr at 2.0 Å", "on_the_relaxed_bare_face": "each element's outermost atom lies at a depth of 0.0 Å for Br and 0.6 Å for Ag", "hse06_gap_eV": 1.94, "r2scan_rvv10_gap_without_spin_orbit_coupling_eV": 1.24, "spin_orbit_coupling_included": true, "bare_ionisation_energy_eV": 6.48, "bare_electron_affinity_eV": 4.54}, "film": {"formula": "InVO4", "space_group": "Cmcm", "lattice_lengths_A": [5.751, 8.446, 6.621], "face": "(001)", "cells_in_the_ending": 2, "outer_planes_before_relaxing": "InO₂, V₂O₄ at 1.7 Å", "on_the_relaxed_bare_face": "each element's outermost atom lies at a depth of 0.0 Å for O, 0.4 Å for In and 1.6 Å for V", "note": "The lattice lengths are the unstrained crystal's, and the bare levels the strained film's.", "hse06_gap_eV": 4.65, "r2scan_rvv10_gap_without_spin_orbit_coupling_eV": 3.53, "spin_orbit_coupling_included": true, "bare_ionisation_energy_eV": 7.79, "bare_electron_affinity_eV": 3.14}, "fit": "4 cells of InVO₄(001) on 4 of AgBr(110), with [110] along [1-1-1], in 93.2 Å² and 232 atoms; the film is strained by −0.2% and −3.9% in the plane and +1.6% along its normal", "values": {"valence_offset_eV": -1.87, "conduction_offset_eV": 0.83, "work_of_separation_J_per_m2": 0.82, "shortest_distance_across_A": 2.1, "interface_dipole_eV": -0.57, "alignment": "straddling (type I), with the lower conduction edge in AgBr and the higher valence edge in AgBr"}, "standard_errors": {}, "definitions": {"valence_offset_eV": "The film's valence edge less the substrate's.", "conduction_offset_eV": "The film's conduction edge less the substrate's.", "work_of_separation_J_per_m2": "The energy to part the interface into two relaxed slabs, with the film still strained.", "shortest_distance_across_A": "The shortest distance between an atom of the substrate and one of the film.", "interface_dipole_eV": "How far joining raises the film's levels against the substrate's, from where a common vacuum level puts them."}, "search": ["the learned potential PET-MAD, with D3's dispersion, relaxed 32 placings, and has a work of separation of 0.81 J/m² for this one", "AgBr ends, before relaxing and in one cell of its face, in AgBr, AgBr at 2.0 Å", "InVO₄(001) is made neutral by a partly filled outer plane, and ends, before relaxing and in 2 cells of its face, in InO₂, V₂O₄ at 1.7 Å"], "other_endings": [], "bonding": "shortest distance across 2.10 Å (O–Ag, the film's atom first); contacts within 1.17 times their covalent radii and 0.7 Å of both atoms' shortest: O–Ag 5.4 per nm² at 2.10–2.41 Å, In–Br 3.2 per nm² at 2.61–2.63 Å", "structure": {"cell_A": [[8.117, 5.74, 0.0], [-8.117, 5.74, 0.0], [0.0, 0.0, 56.0]], "symbols": "Ag Br Ag Br Ag Br Ag Br Ag Br Ag Br Ag Br Ag Br Ag Br Ag Br Ag Br Ag Br Ag Br Ag Br Ag Br Ag Br Ag Br Ag Br Ag Br Ag Br Ag Br Ag Br Ag Br Ag Br Ag Br Ag Br Ag Br Ag Br Ag Br Ag Br Ag Br Ag Br Ag Br Ag Br Ag Br Ag Br Ag Br Ag Br Ag Br Ag Br Ag Br Ag Br Ag Br Ag Br In O O V O O V O O O O In In O O V O O V O O O O In In O O V O O V O O O O In In O O V O O V O O O O In In O O V O O V O O O O In In O O V O O V O O O O In In O O V O O V O O O O In In O O V O O V O O O O In In O O V O O V O O O O In In O O V O O V O O O O In In O O V O O V O O O O In In O O V O O V O O O O In", "substrate_atoms": 88, "positions_from_the_learned_potential_A": [[-4.06, 5.76, 7.35], [4.07, 2.89, 6.95], [-2.02, 8.62, 8.89], [6.08, 5.76, 9.19], [-4.06, 5.75, 11.22], [4.06, 2.88, 11.1], [-2.03, 8.61, 13.18], [-2.03, 5.74, 13.18], [4.06, 5.74, 15.21], [-4.06, 8.61, 15.21], [-2.03, 8.61, 17.24], [-2.03, 5.74, 17.24], [-4.06, 5.74, 19.27], [-4.06, 8.61, 19.27], [-2.03, 8.61, 21.3], [-2.03, 5.74, 21.3], [-4.19, 5.73, 23.56], [-4.08, 8.48, 23.3], [-1.91, 8.12, 25.02], [-2.28, 5.52, 25.71], [-4.61, 4.47, 27.75], [3.4, 2.65, 26.99], [-0.0, 0.02, 7.35], [0.01, 2.89, 6.95], [2.04, 2.88, 8.89], [2.03, 5.76, 9.19], [-0.0, 0.01, 11.22], [0.0, 2.88, 11.1], [2.03, 2.87, 13.18], [-6.09, 5.74, 13.18], [0.0, 5.74, 15.21], [0.0, 2.87, 15.21], [2.03, 2.87, 17.24], [-6.09, 5.74, 17.24], [0.0, 0.0, 19.27], [0.0, 2.87, 19.27], [2.03, 2.87, 21.3], [-6.09, 5.74, 21.3], [-7.9, 5.81, 23.34], [-0.03, 3.02, 23.25], [1.66, 2.09, 25.03], [-6.15, 5.17, 25.84], [0.94, 9.62, 29.45], [-0.31, 2.93, 27.12], [-0.0, 5.76, 7.35], [0.01, 8.63, 6.95], [2.04, 8.62, 8.89], [-6.09, 5.76, 9.19], [-0.0, 5.75, 11.22], [0.0, 8.62, 11.1], [2.03, 8.61, 13.18], [2.03, 5.74, 13.18], [-0.0, 11.48, 15.21], [0.0, 8.61, 15.21], [2.03, 8.61, 17.24], [2.03, 5.74, 17.24], [0.0, 5.74, 19.27], [0.0, 8.61, 19.27], [2.03, 8.61, 21.3], [2.03, 5.74, 21.3], [-0.23, 5.81, 23.7], [0.09, 8.61, 23.25], [2.19, 8.25, 25.71], [2.01, 5.68, 25.36], [-0.69, 5.67, 28.21], [-0.19, 8.28, 27.38], [4.05, 5.76, 7.35], [-4.05, 2.89, 6.95], [-2.02, 2.88, 8.89], [-2.03, 5.76, 9.19], [4.05, 5.75, 11.22], [-4.05, 2.88, 11.1], [-2.03, 2.87, 13.18], [6.09, 5.74, 13.18], [-4.06, 5.74, 15.21], [4.06, 8.61, 15.21], [-2.03, 2.87, 17.24], [6.09, 5.74, 17.24], [4.06, 5.74, 19.27], [4.06, 8.61, 19.27], [-2.03, 2.87, 21.3], [6.09, 5.74, 21.3], [3.94, 5.67, 23.38], [-4.04, 2.94, 23.34], [-2.89, 2.7, 25.82], [6.23, 5.75, 24.98], [5.84, 4.22, 27.09], [4.62, 6.8, 27.99], [2.89, 9.26, 48.68], [0.93, 9.62, 48.93], [4.19, 7.76, 49.05], [-0.03, 9.63, 47.46], [7.07, 5.21, 47.38], [-0.83, 8.01, 47.41], [-0.13, 4.05, 47.46], [-1.33, 5.19, 46.88], [-0.75, 2.5, 47.46], [0.85, 9.77, 46.06], [5.12, 6.98, 46.31], [-5.21, 3.97, 45.55], [-1.01, 1.06, 45.86], [1.02, 1.07, 45.4], [-3.13, 3.93, 45.32], [-2.15, 9.74, 43.99], [-1.21, 8.24, 43.95], [6.89, 5.48, 44.05], [-2.15, 3.92, 43.99], [-1.22, 2.43, 44.05], [-1.23, 5.43, 43.94], [1.0, 1.1, 42.59], [-3.06, 3.97, 42.59], [-5.15, 3.95, 42.31], [-1.09, 1.08, 42.31], [0.88, 9.67, 42.03], [4.94, 6.8, 42.03], [-0.03, 9.7, 40.63], [7.17, 5.46, 40.63], [-0.98, 8.22, 40.63], [-0.03, 3.96, 40.63], [-0.95, 5.46, 40.63], [-0.98, 2.48, 40.63], [0.88, 9.67, 39.23], [4.94, 6.8, 39.23], [-5.15, 3.95, 38.95], [-1.09, 1.08, 38.95], [1.0, 1.1, 38.67], [-3.06, 3.97, 38.67], [-2.15, 9.69, 37.27], [-1.23, 8.19, 37.27], [6.92, 5.43, 37.27], [-2.15, 3.95, 37.27], [-1.23, 2.45, 37.27], [-1.19, 5.43, 37.27], [1.0, 1.1, 35.87], [-3.06, 3.97, 35.87], [-5.15, 3.95, 35.59], [-1.09, 1.08, 35.59], [0.88, 9.67, 35.31], [4.94, 6.8, 35.31], [-0.0, 9.69, 33.9], [7.18, 5.45, 33.9], [-0.93, 8.2, 33.88], [-0.03, 3.97, 33.92], [-0.93, 5.48, 33.88], [-0.99, 2.49, 33.94], [0.9, 9.69, 32.49], [4.95, 6.85, 32.56], [-5.15, 3.91, 32.16], [-1.1, 1.15, 32.27], [0.96, 1.05, 31.89], [-3.1, 3.94, 31.89], [-2.15, 9.69, 30.64], [-1.02, 8.43, 30.66], [6.78, 5.53, 30.57], [-2.18, 4.04, 30.5], [-1.17, 2.55, 30.58], [-1.25, 5.47, 30.55], [-7.18, 6.36, 29.12], [-3.03, 4.03, 29.07], [-1.07, 1.23, 28.99], [-1.16, 6.39, 48.68], [-3.13, 6.75, 48.93], [0.13, 4.89, 49.05], [-4.09, 6.76, 47.46], [3.01, 2.34, 47.38], [-4.89, 5.14, 47.41], [3.93, 6.92, 47.46], [2.73, 8.06, 46.88], [3.31, 5.37, 47.46], [-3.21, 6.9, 46.06], [1.06, 4.11, 46.31], [-1.16, 6.84, 45.55], [3.05, 3.93, 45.86], [5.08, 3.94, 45.4], [0.92, 6.8, 45.32], [-6.21, 6.87, 43.99], [-5.27, 5.37, 43.95], [2.83, 2.61, 44.05], [1.91, 6.79, 43.99], [2.84, 5.3, 44.05], [2.83, 8.3, 43.94], [5.06, 3.97, 42.59], [1.0, 6.84, 42.59], [-1.09, 6.82, 42.31], [2.97, 3.95, 42.31], [-3.18, 6.8, 42.03], [0.88, 3.93, 42.03], [-4.09, 6.83, 40.63], [3.11, 2.59, 40.63], [-5.04, 5.35, 40.63], [4.03, 6.83, 40.63], [3.11, 8.33, 40.63], [3.08, 5.35, 40.63], [-3.18, 6.8, 39.23], [0.88, 3.93, 39.23], [-1.09, 6.82, 38.95], [2.97, 3.95, 38.95], [5.06, 3.97, 38.67], [1.0, 6.84, 38.67], [-6.21, 6.82, 37.27], [-5.28, 5.32, 37.27], [2.86, 2.56, 37.27], [1.91, 6.82, 37.27], [2.83, 5.32, 37.27], [2.86, 8.3, 37.27], [5.06, 3.97, 35.87], [1.0, 6.84, 35.87], [-1.09, 6.82, 35.59], [2.97, 3.95, 35.59], [-3.18, 6.8, 35.31], [0.88, 3.93, 35.31], [-4.08, 6.78, 33.92], [3.08, 2.52, 33.94], [-5.01, 5.3, 33.89], [4.02, 6.82, 33.93], [3.07, 8.3, 33.9], [3.09, 5.32, 33.93], [-3.17, 6.82, 32.53], [0.89, 3.91, 32.54], [-1.09, 6.86, 32.16], [2.98, 3.88, 32.31], [5.08, 3.82, 32.03], [0.97, 6.64, 31.75], [-6.23, 6.79, 30.52], [-5.14, 5.53, 30.69], [2.59, 2.71, 30.44], [2.05, 6.65, 30.51], [3.25, 5.48, 30.9], [2.61, 8.28, 30.43], [5.01, 3.9, 29.21], [1.54, 5.82, 29.0], [2.91, 4.23, 29.01]], "relaxed_positions_A": [[-4.06, 5.76, 7.35], [4.07, 2.89, 6.95], [-2.02, 8.62, 8.89], [6.08, 5.76, 9.19], [-4.06, 5.75, 11.22], [4.06, 2.88, 11.1], [-2.03, 8.61, 13.18], [-2.03, 5.74, 13.18], [4.06, 5.74, 15.21], [-4.06, 8.61, 15.21], [-2.03, 8.61, 17.24], [-2.03, 5.74, 17.24], [-4.06, 5.74, 19.27], [-4.06, 8.61, 19.27], [-2.03, 8.61, 21.3], [-2.03, 5.74, 21.3], [-4.18, 5.71, 23.53], [-4.07, 8.47, 23.32], [-1.88, 8.06, 24.98], [-2.31, 5.52, 25.74], [-4.61, 4.48, 27.74], [3.41, 2.63, 27.01], [-0.0, 0.02, 7.35], [0.01, 2.89, 6.95], [2.04, 2.88, 8.89], [2.03, 5.76, 9.19], [-0.0, 0.01, 11.22], [0.0, 2.88, 11.1], [2.03, 2.87, 13.18], [-6.09, 5.74, 13.18], [0.0, 5.74, 15.21], [0.0, 2.87, 15.21], [2.03, 2.87, 17.24], [-6.09, 5.74, 17.24], [0.0, 0.0, 19.27], [0.0, 2.87, 19.27], [2.03, 2.87, 21.3], [-6.09, 5.74, 21.3], [-7.96, 5.8, 23.27], [-0.02, 2.99, 23.26], [1.68, 2.06, 25.02], [-6.18, 5.17, 25.88], [0.97, 9.63, 29.42], [-0.31, 2.95, 27.14], [-0.0, 5.76, 7.35], [0.01, 8.63, 6.95], [2.04, 8.62, 8.89], [-6.09, 5.76, 9.19], [-0.0, 5.75, 11.22], [0.0, 8.62, 11.1], [2.03, 8.61, 13.18], [2.03, 5.74, 13.18], [0.0, 11.48, 15.21], [0.0, 8.61, 15.21], [2.03, 8.61, 17.24], [2.03, 5.74, 17.24], [0.0, 5.74, 19.27], [0.0, 8.61, 19.27], [2.03, 8.61, 21.3], [2.03, 5.74, 21.3], [-0.19, 5.79, 23.61], [0.09, 8.62, 23.26], [2.17, 8.27, 25.63], [1.99, 5.69, 25.34], [-0.71, 5.68, 28.18], [-0.18, 8.29, 27.39], [4.05, 5.76, 7.35], [-4.05, 2.89, 6.95], [-2.02, 2.88, 8.89], [-2.03, 5.76, 9.19], [4.05, 5.75, 11.22], [-4.05, 2.88, 11.1], [-2.03, 2.87, 13.18], [6.09, 5.74, 13.18], [-4.06, 5.74, 15.21], [4.06, 8.61, 15.21], [-2.03, 2.87, 17.24], [6.09, 5.74, 17.24], [4.06, 5.74, 19.27], [4.06, 8.61, 19.27], [-2.03, 2.87, 21.3], [6.09, 5.74, 21.3], [3.94, 5.67, 23.37], [-4.04, 2.95, 23.35], [-2.89, 2.69, 25.83], [6.22, 5.76, 25.0], [5.83, 4.18, 27.05], [4.61, 6.79, 28.0], [2.9, 9.26, 48.64], [0.93, 9.62, 48.89], [4.19, 7.75, 49.01], [-0.03, 9.63, 47.42], [7.07, 5.21, 47.35], [-0.83, 8.01, 47.37], [-0.12, 4.05, 47.43], [-1.32, 5.19, 46.85], [-0.75, 2.5, 47.42], [0.85, 9.77, 46.02], [5.12, 6.98, 46.28], [-5.21, 3.97, 45.51], [-1.0, 1.06, 45.82], [1.03, 1.07, 45.36], [-3.13, 3.93, 45.28], [-2.15, 9.74, 43.95], [-1.21, 8.24, 43.92], [6.9, 5.48, 44.01], [-2.15, 3.92, 43.95], [-1.22, 2.43, 44.01], [-1.22, 5.43, 43.9], [1.01, 1.1, 42.56], [-3.05, 3.97, 42.56], [-5.14, 3.95, 42.28], [-1.08, 1.08, 42.28], [0.89, 9.67, 42.0], [4.94, 6.8, 42.0], [-0.02, 9.7, 40.6], [7.17, 5.46, 40.6], [-0.98, 8.22, 40.6], [-0.02, 3.96, 40.6], [-0.94, 5.46, 40.6], [-0.98, 2.48, 40.6], [0.88, 9.67, 39.2], [4.94, 6.8, 39.2], [-5.14, 3.95, 38.91], [-1.08, 1.08, 38.91], [1.01, 1.1, 38.63], [-3.05, 3.97, 38.63], [-2.14, 9.69, 37.23], [-1.22, 8.19, 37.23], [6.93, 5.43, 37.23], [-2.14, 3.95, 37.23], [-1.22, 2.45, 37.23], [-1.19, 5.43, 37.23], [1.01, 1.1, 35.83], [-3.05, 3.97, 35.83], [-5.14, 3.95, 35.55], [-1.08, 1.08, 35.55], [0.89, 9.67, 35.27], [4.94, 6.8, 35.27], [-0.01, 9.69, 33.87], [7.17, 5.45, 33.87], [-0.94, 8.2, 33.86], [-0.04, 3.97, 33.89], [-0.94, 5.47, 33.86], [-1.0, 2.49, 33.91], [0.91, 9.69, 32.47], [4.95, 6.85, 32.53], [-5.14, 3.91, 32.14], [-1.1, 1.16, 32.25], [0.98, 1.05, 31.89], [-3.09, 3.92, 31.91], [-2.14, 9.69, 30.64], [-1.01, 8.43, 30.66], [6.78, 5.53, 30.55], [-2.19, 4.03, 30.5], [-1.15, 2.55, 30.56], [-1.28, 5.48, 30.51], [-7.18, 6.37, 29.13], [-3.08, 3.99, 29.09], [-1.07, 1.22, 28.96], [-1.16, 6.39, 48.64], [-3.13, 6.75, 48.89], [0.13, 4.88, 49.01], [-4.09, 6.76, 47.42], [3.02, 2.34, 47.35], [-4.89, 5.14, 47.37], [3.94, 6.92, 47.43], [2.73, 8.06, 46.85], [3.31, 5.37, 47.42], [-3.21, 6.9, 46.02], [1.06, 4.11, 46.28], [-1.15, 6.84, 45.51], [3.06, 3.93, 45.82], [5.09, 3.94, 45.36], [0.93, 6.8, 45.28], [-6.21, 6.87, 43.95], [-5.27, 5.37, 43.92], [2.84, 2.61, 44.01], [1.91, 6.79, 43.95], [2.84, 5.3, 44.01], [2.83, 8.3, 43.9], [5.07, 3.97, 42.56], [1.01, 6.84, 42.56], [-1.08, 6.82, 42.28], [2.98, 3.95, 42.28], [-3.17, 6.8, 42.0], [0.89, 3.93, 42.0], [-4.08, 6.83, 40.6], [3.11, 2.59, 40.6], [-5.04, 5.35, 40.6], [4.04, 6.83, 40.6], [3.11, 8.33, 40.6], [3.08, 5.35, 40.6], [-3.17, 6.8, 39.2], [0.88, 3.93, 39.2], [-1.08, 6.82, 38.91], [2.98, 3.95, 38.91], [5.06, 3.97, 38.63], [1.01, 6.84, 38.63], [-6.2, 6.82, 37.23], [-5.28, 5.32, 37.23], [2.87, 2.56, 37.23], [1.91, 6.82, 37.23], [2.84, 5.32, 37.23], [2.87, 8.3, 37.23], [5.07, 3.97, 35.83], [1.01, 6.84, 35.83], [-1.08, 6.82, 35.55], [2.98, 3.95, 35.55], [-3.17, 6.8, 35.27], [0.89, 3.93, 35.27], [-4.09, 6.78, 33.88], [3.06, 2.52, 33.91], [-5.02, 5.3, 33.87], [4.01, 6.82, 33.9], [3.06, 8.29, 33.88], [3.08, 5.32, 33.9], [-3.17, 6.83, 32.5], [0.88, 3.92, 32.51], [-1.09, 6.85, 32.13], [2.98, 3.88, 32.28], [5.09, 3.82, 32.03], [0.97, 6.63, 31.75], [-6.22, 6.79, 30.51], [-5.12, 5.53, 30.68], [2.59, 2.72, 30.43], [2.04, 6.66, 30.49], [3.25, 5.48, 30.88], [2.6, 8.29, 30.43], [5.01, 3.89, 29.22], [1.53, 5.83, 28.99], [2.93, 4.25, 29.0]], "largest_force_eV_per_A": 0.072}, "notes_on_the_results": {"warnings": ["InVO₄'s bare levels, and so the dipole, are those of its partly filled plane, and may be far from a real surface's. So may the line-up, where the crystals hardly bond.", "The joined cell has rearranged, moving an atom of Ag in AgBr by 2.9 Å, and another search could end elsewhere.", "The crystals have begun to react or mix, and the values include that. These atoms have lost at least half of their shortest bonds to their own crystal, and are bonded to the other: 1 Ag of AgBr (from Br to O).", "Alone, the slab of AgBr has rearranged, moving an atom of Ag by 2.5 Å. Its bare levels are that slab's, and the work is measured against it.", "Alone, the slab of InVO₄ has rearranged, moving an atom of O by 1.2 Å, much as in the joined cell. Its bare levels are that slab's, and the work is measured against it."]}, "run_times": ["structure search with the learned potential PET-MAD and D3 (232 atoms): 711 s on 16 vCPUs (AMD EPYC).", "r²SCAN+rVV10 potentials and edges of a bulk crystal in our DFT code, 2 runs (2 to 12 atoms): 5 to 9 s each on 16 vCPUs (AMD EPYC).", "HSE06 band edges of a bulk crystal in our DFT code, 2 runs (2 to 12 atoms): 5 to 11 s each on 16 vCPUs (AMD EPYC, Intel Xeon).", "r²SCAN+rVV10 relaxation of a slab in our DFT code, 3 runs (88 to 232 atoms): 114 to 1,099 s each on 16 vCPUs (Intel Xeon).", "r²SCAN+rVV10 single point of a slab in our DFT code, 3 runs (88 to 232 atoms): 47 to 747 s each on 16 vCPUs (Intel Xeon)."]}